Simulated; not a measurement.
{"material": "Pm-3m HfRu(110) on Pca2₁ Bi₂MoO₆(100)", "family": "metals on semiconductors and insulators", "design": {"substrate": "Bi2MoO6", "film": "HfRu", "fit": 1}, "method": "One abrupt interface between two stoichiometric slabs in vacuum, at 0 K, with the film strained to the substrate. Indices are on the axes of each space group's standard setting. Each crystal was relaxed beforehand in r²SCAN+rVV10 in VASP. The learned potential PET-MAD ranked its faces and endings, and with D3 chose the arrangement, and but for magnetic metals and some other magnets set the film's thinning and inner displacements and each slab's far face, which DFT holds as they are. r²SCAN+rVV10 in our DFT code (PAW, 480 eV, dipole correction) relaxed up to 6 Å on each side of the interface, and the same atoms of each slab alone, for up to three pairs of endings. The values are those of the pair with the highest work of separation less the cost of its two cuts, which is the potential's less what the bare slabs gain in DFT. Band edges are those of the unstrained bulk crystals in HSE06, plus any spin–orbit shift from r²SCAN in VASP, lined up by the atoms' potentials in each slab's middle, and followed to the interface along any field there.", "check_against_measurements": {"summary": "The barriers were compared with published measurements on 249 pairs, whatever face was measured and with a pair's two barriers related by its measured gap, and were 0.45 eV off for electrons and 0.53 for holes (root mean square), with the largest misses on wide gaps. Their differences between two substrates under one metal beat predicting none, though for electrons only narrowly without the gaps of over 5 eV, but those between two metals on one substrate didn't: they were 0.44 eV off against 0.38, though 70% of those measured at 0.2 eV or more had the right sign. The works were compared with those of 62 pairs, mostly from liquid drops on ceramics or glass and then raised by 28% (the median by which the solid metals' calculated surface energies exceed their liquids' measured surface tensions), and were 0.76 J/m² too high on average, most of all on nitrides, SiC and diamond, and their differences were worse than predicting none (1.04 against 0.54 J/m²). The dipole is unchecked. Where two metals' barriers were calculated to differ by 0.65 eV or more, the measured difference was typically a third of that, so a ranking of metals is the calculation's, and may not hold in real contacts. The 25 electron barriers that were calculated at 0.6 eV or less, with 1.5 eV or more for holes, were 0.5 eV too low on average. About a fifth of the library was added after this comparison: most of its magnets, ordered alloys and semimetals, every crystal of over 24 atoms, and those with Pr, Nd or a noble gas. Eleven electron barriers with those metals, seven of them Cr's, were then 0.77 eV off, or 0.43 without Cr on BN, which was 2.2 eV too low. Three more were stopped unfinished.", "properties": {"electron barrier": {"bar": "missed, with an error in a change of substrate of 0.63 eV, against a bar of 0.40 and 1.31 for predicting no change", "least_change_taken_as_resolved": "0.65 eV"}, "hole barrier": {"bar": "missed, with an error in a change of substrate of 0.80 eV, against a bar of 0.40 and 1.71 for predicting no change", "least_change_taken_as_resolved": "0.8 eV"}}, "failed": {"a barrier's change between two metals on one substrate": "an error of 0.44 eV, against a bar of 0.40 and 0.38 for predicting no change", "work of separation": "an error in a change of 1.04 J/m², against a bar of 0.45 and 0.54 for predicting no change"}}, "known_limit": "Against measurements of liquid metals on crystals with a gap, this method's works of separation did worse than predicting no change. They are those of ideal, clean faces, and can be many times the measured ones, above all on diamond, SiC and nitrides.", "warnings": ["Only those faces of Bi₂MoO₆ that have small cells were tried, so it may have one of lower energy.", "Nothing tests how far the two crystals would react in time, or whether this interface could be grown. Other faces, endings or oxygen contents can give very different values."], "caution": "Some of these results are doubtful; see the notes after them.", "substrate": {"formula": "Bi2MoO6", "space_group": "Pca2_1", "lattice_lengths_A": [5.474, 16.184, 5.473], "face": "(100)", "cells_in_the_ending": 1, "outer_planes_before_relaxing": "O₃, O at 0.6 Å, Bi₂O₂ at 1.4 Å, Bi₂Mo₂ at 1.7 Å (the cut goes through a plane of O₆, and leaves it partly filled, with O₃)", "on_the_relaxed_bare_face": "each element's outermost atom lies at a depth of 0.0 Å for O, 0.9 Å for Bi and 1.3 Å for Mo", "hse06_gap_eV": 3.05, "r2scan_rvv10_gap_without_spin_orbit_coupling_eV": 2.25, "spin_orbit_coupling_included": true, "bare_ionisation_energy_eV": 7.58, "bare_electron_affinity_eV": 4.53}, "film": {"formula": "HfRu", "space_group": "Pm-3m", "lattice_lengths_A": [3.219, 3.219, 3.219], "face": "(110)", "cells_in_the_ending": 1, "outer_planes_before_relaxing": "HfRu, HfRu at 2.3 Å", "on_the_relaxed_bare_face": "each element's outermost atom lies at a depth of 0.0 Å for Hf and 0.2 Å for Ru", "note": "The lattice lengths are the unstrained crystal's, and the bare levels the strained film's.", "bare_work_function_eV": 4.47}, "fit": "6 cells of HfRu(110) on 1 of Bi₂MoO₆(100), with [1-11] along [001], in 88.6 Å² and 198 atoms; the film is strained by +2.6% and −1.8% in the plane and +0.0% along its normal", "values": {"electron_barrier_eV": 0.26, "hole_barrier_eV": 2.78, "work_of_separation_J_per_m2": 2.96, "shortest_distance_across_A": 2.01, "interface_dipole_eV": -0.32}, "standard_errors": {"work_of_separation_J_per_m2": 0.04, "electron_barrier_eV": 0.21, "hole_barrier_eV": 0.21, "interface_dipole_eV": 0.24, "shortest_distance_across_A": 0.02}, "definitions": {"electron_barrier_eV": "The substrate's conduction edge less the Fermi level.", "hole_barrier_eV": "The Fermi level less the substrate's valence edge.", "work_of_separation_J_per_m2": "The energy to part the interface into two relaxed slabs, with the film still strained.", "shortest_distance_across_A": "The shortest distance between an atom of the substrate and one of the film.", "interface_dipole_eV": "How far joining raises the film's levels against the substrate's, from where a common vacuum level puts them.", "standard_errors": "Rough allowances for tied endings, a field in a slab, charge in r²SCAN's bands or a semimetal's gap on the k-mesh. They aren't statistical, and leave out the method's own error."}, "search": ["the learned potential PET-MAD, with D3's dispersion, relaxed 48 placings of 3 pairs of endings, and has a work of separation of 2.97 J/m² for this one", "Bi₂MoO₆ ends, before relaxing and in one cell of its face, in O₃, O at 0.6 Å, Bi₂O₂ at 1.4 Å, Bi₂Mo₂ at 1.7 Å (the cut goes through a plane of O₆, and leaves it partly filled, with O₃)", "HfRu ends, before relaxing and in one cell of its face, in HfRu, HfRu at 2.3 Å"], "other_endings": ["in the same DFT with Bi₂MoO₆ ending in another arrangement of the same planes, which ranks 0.09 J/m² behind: electron barrier 0.17 eV, hole barrier 2.88 eV, dipole −0.58 eV and work of separation 2.87 J/m², with a bare ionisation energy of 7.93 eV for Bi₂MoO₆ and Hf–O nearest across (its joined cell's furthest atom, of O, moved 1.33 Å; less sure, for charge in r²SCAN's own bands, a rearranged joined cell, a rearranged bare slab and the start of a reaction or of mixing)", "another pair of endings ties with the first, in this ranking or in the potential's alone, so its values could have come first"], "bonding": "shortest distance across 2.01 Å (Hf–O, the film's atom first); contacts within 1.17 times their covalent radii and 0.7 Å of both atoms' shortest: Hf–O 13.5 per nm² at 2.01–2.21 Å, Ru–O 6.8 per nm² at 2.01–2.35 Å, Ru–Bi 1.1 per nm² at 2.67 Å", "structure": {"cell_A": [[5.473, 0.0, 0.0], [0.0, 16.184, 0.0], [0.0, 0.0, 46.08]], "symbols": "O O O O O O Bi Bi Mo Mo Bi Bi O O O O O O O O O O O O Bi Bi Mo Mo Bi Bi O O O O O O O O O O O O Bi Bi Mo Mo Bi Bi O O O O O O O O O O O O Bi Bi Mo Mo Bi Bi O O O O O O O O O O O O Bi Bi Mo Mo Bi Bi O O O O O O O O O O O O Bi Bi Mo Mo Bi Bi O O O O O O O O O O O O Bi Bi Mo Mo Bi Bi O O O O O O Hf Ru Hf Ru Hf Ru Hf Ru Hf Ru Hf Ru Hf Ru Hf Ru Hf Ru Hf Ru Hf Ru Hf Ru Hf Ru Hf Ru Hf Ru Hf Ru Hf Ru Hf Ru Hf Ru Hf Ru Hf Ru Hf Ru Hf Ru Hf Ru Hf Ru Hf Ru Hf Ru Hf Ru Hf Ru Hf Ru Hf Ru Hf Ru Hf Ru Hf Ru Hf Ru Hf Ru", "substrate_atoms": 126, "positions_from_the_learned_potential_A": [[1.39, 3.94, 7.01], [0.9, 16.09, 7.12], [3.59, 8.0, 7.09], [3.85, 11.9, 7.47], [0.73, 13.33, 7.43], [3.81, 5.18, 7.7], [2.24, 14.82, 7.99], [5.08, 6.89, 7.92], [2.51, 4.05, 8.29], [5.3, 12.09, 8.38], [2.87, 9.38, 8.58], [0.13, 1.26, 8.58], [0.44, 10.42, 8.55], [2.94, 2.34, 8.63], [1.53, 4.75, 9.61], [1.91, 12.65, 9.63], [1.55, 16.08, 9.69], [4.35, 7.99, 9.67], [1.62, 8.06, 9.79], [4.31, 16.15, 9.75], [4.7, 12.69, 9.95], [4.22, 4.33, 10.17], [0.61, 2.37, 10.67], [3.39, 10.49, 10.66], [2.8, 1.18, 11.01], [0.12, 9.24, 11.05], [2.81, 12.21, 11.08], [0.11, 4.09, 11.2], [2.71, 6.74, 11.25], [5.45, 14.88, 11.28], [0.56, 5.87, 11.62], [3.24, 13.93, 11.62], [1.5, 11.82, 12.19], [2.05, 3.77, 12.28], [1.56, 0.03, 12.45], [4.35, 8.11, 12.45], [1.61, 8.12, 12.56], [4.28, 0.02, 12.57], [4.77, 3.78, 12.76], [4.2, 11.85, 12.85], [0.51, 13.89, 13.51], [3.34, 5.83, 13.58], [2.75, 14.92, 13.77], [0.08, 6.83, 13.79], [2.84, 4.06, 13.84], [0.1, 12.13, 13.93], [2.81, 9.36, 13.98], [0.02, 1.27, 14.0], [0.6, 10.36, 14.19], [3.25, 2.29, 14.26], [1.47, 4.33, 14.92], [2.03, 12.4, 15.02], [1.55, 16.16, 15.2], [4.35, 8.06, 15.22], [1.61, 8.06, 15.29], [4.28, 16.16, 15.31], [4.77, 12.4, 15.49], [4.2, 4.33, 15.59], [0.51, 2.29, 16.25], [3.34, 10.36, 16.32], [2.75, 1.27, 16.51], [0.08, 9.36, 16.53], [2.84, 12.13, 16.58], [0.1, 4.06, 16.67], [2.81, 6.83, 16.72], [0.02, 14.92, 16.74], [0.6, 5.83, 16.93], [3.25, 13.89, 17.0], [1.47, 11.85, 17.66], [2.03, 3.78, 17.75], [1.55, 0.02, 17.94], [4.35, 8.12, 17.95], [1.61, 8.12, 18.03], [4.28, 0.02, 18.04], [4.77, 3.78, 18.23], [4.2, 11.85, 18.33], [0.51, 13.89, 18.99], [3.34, 5.83, 19.06], [2.75, 14.92, 19.25], [0.08, 6.83, 19.27], [2.84, 4.06, 19.31], [0.1, 12.13, 19.41], [2.81, 9.36, 19.46], [0.02, 1.27, 19.47], [0.6, 10.36, 19.66], [3.25, 2.29, 19.73], [1.47, 4.33, 20.39], [2.03, 12.4, 20.49], [1.5, 16.15, 20.78], [4.35, 8.05, 20.75], [1.63, 8.04, 20.78], [4.26, 0.0, 20.81], [4.79, 12.42, 20.99], [4.14, 4.42, 21.29], [0.43, 2.39, 21.99], [3.35, 10.31, 21.74], [2.71, 1.27, 22.05], [0.1, 9.47, 21.92], [2.98, 12.17, 21.97], [5.44, 4.09, 22.42], [2.89, 6.97, 22.17], [5.37, 15.03, 22.29], [0.76, 5.7, 22.61], [3.3, 13.89, 22.46], [1.52, 11.96, 23.08], [1.95, 3.59, 23.91], [1.38, 0.15, 23.64], [4.51, 8.17, 23.51], [1.78, 8.37, 23.47], [4.17, 0.22, 23.48], [4.58, 3.84, 24.01], [4.38, 11.71, 23.62], [4.96, 13.91, 24.97], [3.68, 5.75, 25.84], [2.43, 14.41, 25.04], [0.45, 7.15, 24.86], [2.9, 4.06, 25.32], [0.37, 12.25, 24.6], [3.16, 9.72, 24.71], [0.02, 1.31, 24.79], [1.32, 10.81, 25.4], [2.88, 2.18, 26.23], [1.12, 4.67, 26.3], [1.95, 8.32, 26.09], [4.66, 15.97, 26.29], [5.02, 12.0, 26.47], [4.96, 9.7, 39.07], [4.06, 7.01, 38.85], [3.14, 8.35, 36.78], [0.4, 8.35, 36.73], [4.96, 9.7, 34.45], [4.05, 7.0, 34.45], [3.14, 8.36, 32.17], [0.4, 8.35, 32.19], [4.97, 9.71, 29.86], [4.07, 6.98, 29.91], [3.2, 8.31, 27.66], [0.4, 8.22, 27.68], [1.32, 7.0, 39.07], [0.41, 4.31, 38.85], [4.96, 5.65, 36.78], [2.23, 5.66, 36.73], [1.31, 7.0, 34.45], [0.4, 4.31, 34.45], [4.97, 5.66, 32.18], [2.23, 5.66, 32.2], [1.31, 6.99, 29.88], [0.43, 4.31, 29.91], [5.02, 5.55, 27.47], [2.33, 5.59, 27.8], [4.96, 1.6, 39.07], [4.06, 15.1, 38.85], [3.14, 0.26, 36.78], [0.4, 0.26, 36.73], [4.96, 1.61, 34.45], [4.05, 15.1, 34.45], [3.12, 0.24, 32.16], [0.39, 0.24, 32.2], [4.96, 1.59, 29.93], [4.02, 15.11, 29.86], [3.07, 0.38, 27.46], [0.44, 0.41, 27.82], [3.14, 4.3, 39.07], [2.23, 1.61, 38.85], [1.32, 2.96, 36.78], [4.05, 2.96, 36.73], [3.14, 4.31, 34.45], [2.22, 1.61, 34.45], [1.32, 2.95, 32.19], [4.06, 2.96, 32.21], [3.16, 4.3, 29.92], [2.24, 1.61, 29.93], [1.31, 2.94, 27.54], [4.09, 2.99, 27.81], [1.32, 15.09, 39.07], [0.41, 12.4, 38.85], [4.96, 13.75, 36.78], [2.23, 13.75, 36.73], [1.31, 15.1, 34.45], [0.4, 12.4, 34.45], [4.95, 13.74, 32.14], [2.22, 13.74, 32.18], [1.28, 15.08, 29.83], [0.39, 12.4, 29.89], [4.96, 13.97, 27.08], [2.18, 13.81, 27.68], [3.14, 12.39, 39.07], [2.23, 9.71, 38.85], [1.32, 11.05, 36.78], [4.05, 11.05, 36.73], [3.14, 12.4, 34.45], [2.22, 9.7, 34.45], [1.32, 11.06, 32.14], [4.05, 11.05, 32.18], [3.15, 12.43, 29.8], [2.2, 9.67, 29.9], [1.25, 11.15, 27.46], [3.91, 10.92, 27.79]], "relaxed_positions_A": [[1.39, 3.94, 7.01], [0.9, 16.09, 7.12], [3.59, 8.0, 7.09], [3.85, 11.9, 7.47], [0.73, 13.33, 7.43], [3.81, 5.18, 7.7], [2.24, 14.82, 7.99], [5.08, 6.89, 7.92], [2.51, 4.05, 8.29], [5.3, 12.09, 8.38], [2.87, 9.38, 8.58], [0.13, 1.26, 8.58], [0.44, 10.42, 8.55], [2.94, 2.34, 8.63], [1.53, 4.75, 9.61], [1.91, 12.65, 9.63], [1.55, 16.08, 9.69], [4.35, 7.99, 9.67], [1.62, 8.06, 9.79], [4.31, 16.15, 9.75], [4.7, 12.69, 9.95], [4.22, 4.33, 10.17], [0.61, 2.37, 10.67], [3.39, 10.49, 10.66], [2.8, 1.18, 11.01], [0.12, 9.24, 11.05], [2.81, 12.21, 11.08], [0.11, 4.09, 11.2], [2.71, 6.74, 11.25], [5.45, 14.88, 11.28], [0.56, 5.87, 11.62], [3.24, 13.93, 11.62], [1.5, 11.82, 12.19], [2.05, 3.77, 12.28], [1.56, 0.03, 12.45], [4.35, 8.11, 12.45], [1.61, 8.12, 12.56], [4.28, 0.02, 12.57], [4.77, 3.78, 12.76], [4.2, 11.85, 12.85], [0.51, 13.89, 13.51], [3.34, 5.83, 13.58], [2.75, 14.92, 13.77], [0.08, 6.83, 13.79], [2.84, 4.06, 13.84], [0.1, 12.13, 13.93], [2.81, 9.36, 13.98], [0.02, 1.27, 14.0], [0.6, 10.36, 14.19], [3.25, 2.29, 14.26], [1.47, 4.33, 14.92], [2.03, 12.4, 15.02], [1.55, 16.16, 15.2], [4.35, 8.06, 15.22], [1.61, 8.06, 15.29], [4.28, 16.16, 15.31], [4.77, 12.4, 15.49], [4.2, 4.33, 15.59], [0.51, 2.29, 16.25], [3.34, 10.36, 16.32], [2.75, 1.27, 16.51], [0.08, 9.36, 16.53], [2.84, 12.13, 16.58], [0.1, 4.06, 16.67], [2.81, 6.83, 16.72], [0.02, 14.92, 16.74], [0.6, 5.83, 16.93], [3.25, 13.89, 17.0], [1.47, 11.85, 17.66], [2.03, 3.78, 17.75], [1.55, 0.02, 17.94], [4.35, 8.12, 17.95], [1.61, 8.12, 18.03], [4.28, 0.02, 18.04], [4.77, 3.78, 18.23], [4.2, 11.85, 18.33], [0.51, 13.89, 18.99], [3.34, 5.83, 19.06], [2.75, 14.92, 19.25], [0.08, 6.83, 19.27], [2.84, 4.06, 19.31], [0.1, 12.13, 19.41], [2.81, 9.36, 19.46], [0.02, 1.27, 19.47], [0.6, 10.36, 19.66], [3.25, 2.29, 19.73], [1.47, 4.33, 20.39], [2.03, 12.4, 20.49], [1.52, 16.16, 20.75], [4.36, 8.03, 20.75], [1.63, 8.03, 20.76], [4.27, 0.0, 20.78], [4.74, 12.42, 20.94], [4.13, 4.46, 21.24], [0.39, 2.39, 21.88], [3.35, 10.31, 21.71], [2.67, 1.3, 22.09], [0.09, 9.45, 21.95], [2.98, 12.18, 21.99], [5.41, 4.07, 22.39], [2.88, 6.99, 22.2], [5.37, 15.08, 22.29], [0.79, 5.65, 22.62], [3.28, 13.92, 22.41], [1.51, 11.93, 23.12], [1.86, 3.41, 24.01], [1.3, 0.27, 23.53], [4.48, 8.17, 23.55], [1.72, 8.38, 23.44], [4.13, 0.22, 23.47], [4.51, 3.8, 23.95], [4.35, 11.76, 23.57], [5.07, 13.9, 24.97], [3.63, 5.71, 25.83], [2.38, 14.35, 25.1], [0.46, 7.12, 24.85], [2.88, 4.0, 25.35], [0.34, 12.21, 24.6], [3.12, 9.77, 24.8], [-0.04, 1.31, 24.82], [1.18, 10.67, 25.37], [2.93, 2.08, 26.26], [1.12, 4.65, 26.32], [2.03, 8.24, 26.04], [4.64, 15.88, 26.32], [4.98, 11.94, 26.46], [4.97, 9.65, 39.03], [4.06, 6.96, 38.81], [3.14, 8.3, 36.74], [0.4, 8.31, 36.69], [4.96, 9.65, 34.41], [4.05, 6.96, 34.41], [3.14, 8.31, 32.13], [0.4, 8.31, 32.16], [4.97, 9.67, 29.83], [4.07, 6.93, 29.9], [3.21, 8.28, 27.66], [0.42, 8.16, 27.67], [1.32, 6.95, 39.03], [0.41, 4.26, 38.81], [4.97, 5.61, 36.74], [2.23, 5.61, 36.69], [1.31, 6.96, 34.41], [0.4, 4.26, 34.41], [4.97, 5.61, 32.15], [2.23, 5.61, 32.17], [1.3, 6.94, 29.86], [0.43, 4.27, 29.9], [5.0, 5.49, 27.44], [2.32, 5.56, 27.78], [4.97, 1.56, 39.03], [4.06, 15.05, 38.81], [3.14, 0.21, 36.74], [0.4, 0.22, 36.69], [4.96, 1.56, 34.41], [4.05, 15.05, 34.41], [3.12, 0.2, 32.13], [0.39, 0.21, 32.17], [4.96, 1.55, 29.89], [4.02, 15.06, 29.88], [3.06, 0.32, 27.49], [0.45, 0.34, 27.79], [3.14, 4.25, 39.03], [2.23, 1.57, 38.81], [1.32, 2.91, 36.74], [4.05, 2.91, 36.69], [3.14, 4.26, 34.41], [2.23, 1.56, 34.41], [1.32, 2.91, 32.14], [4.06, 2.91, 32.18], [3.16, 4.25, 29.88], [2.23, 1.56, 29.92], [1.31, 2.88, 27.52], [4.12, 2.96, 27.78], [1.32, 15.04, 39.03], [0.41, 12.36, 38.81], [4.97, 13.7, 36.74], [2.23, 13.7, 36.69], [1.31, 15.05, 34.41], [0.4, 12.35, 34.41], [4.95, 13.7, 32.12], [2.22, 13.7, 32.16], [1.28, 15.03, 29.81], [0.38, 12.35, 29.89], [4.94, 13.89, 27.12], [2.19, 13.7, 27.68], [3.14, 12.35, 39.03], [2.23, 9.66, 38.81], [1.32, 11.0, 36.74], [4.05, 11.0, 36.69], [3.14, 12.35, 34.41], [2.23, 9.65, 34.41], [1.31, 11.01, 32.12], [4.04, 11.0, 32.15], [3.15, 12.37, 29.81], [2.2, 9.62, 29.89], [1.23, 11.06, 27.46], [3.85, 10.88, 27.74]], "largest_force_eV_per_A": 0.057}, "notes_on_the_results": {"warnings": ["Bi₂MoO₆'s bare levels, and so the dipole, are those of its partly filled plane, and may be far from a real surface's. So may the line-up, where the crystals hardly bond.", "The Fermi level has reached r²SCAN's own conduction band, whose carriers hold it back, so the barriers are less sure. The edges are read just behind the relaxed atoms.", "The joined cell has rearranged, moving an atom of O in Bi₂MoO₆ by 1.3 Å, and another search could end elsewhere.", "The crystals have begun to react or mix, and the values include that. These atoms have lost at least half of their shortest bonds to their own crystal, and are bonded to the other: 1 O of Bi₂MoO₆ (from Bi to Ru)."]}, "run_times": ["structure search with the learned potential PET-MAD and D3 (198 atoms): 1,627 s on 16 vCPUs (AMD EPYC).", "r²SCAN+rVV10 potentials and edges of a bulk crystal in our DFT code (36 atoms): 11 s on 16 vCPUs (AMD EPYC).", "HSE06 band edges of a bulk crystal in our DFT code (36 atoms): 47 s on 60 vCPUs (AMD EPYC).", "r²SCAN+rVV10 relaxation of a slab in our DFT code, 6 runs (72 to 198 atoms): 139 to 3,830 s each on 16 vCPUs (AMD EPYC, Intel Xeon).", "r²SCAN+rVV10 single point of a slab in our DFT code, 2 runs (198 atoms): 276 to 290 s each on 60 vCPUs (AMD EPYC).", "r²SCAN+rVV10 single point of a slab in our DFT code, 3 runs (72 to 126 atoms): 96 to 168 s each on 16 vCPUs (AMD EPYC)."]}